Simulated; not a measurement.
{"formula": "Mn3Pt12Si", "space_group": "P4/mmm", "property": "magnetic ground state among collinear orders", "method": {"name": "r²SCAN", "program": "dft", "known_error": "On metals of V to Ni other than oxides and halides in our tests, it told rightly whether a magnet has a net moment or is an antiferromagnet in 82 of 96, made strong magnets' net moments 14% too large on average, and gave moments to 13 of 22 that have no magnetic order. Its competing phases and elements may have used any of our builds. Put on one zero, their energies agreed within 0.13 meV per atom in nine of ten, but about one magnetic run in fifty ended in another state."}, "notes": ["The moments are spins alone, and a site's is that within a sphere whose radius is about 0.4 of its atom's shortest bond.", "A label such as Mn1 counts that element's sites, in the structure's order.", "The values with spin–orbit coupling rest on a further run, with no atom moved and the spins started along c. All the others leave it out.", "The polarisation is averaged over about 0.1 eV.", "Moments that are too large can reverse the polarisation's sign, as they do in iron.", "In our tests r²SCAN made most magnetic metals' net moments too large, a few by over half. A weak moment can be several times too large, and even a large one may not be real."], "caution": "Some of these results are doubtful; see the notes after them.", "values": {"magnetic_order": "ferromagnetic", "kind_of_order_is_decided_in_this_method": false, "net_moment_μB_per_formula_unit": 14.07, "magnetisation_T": 0.69, "site_moments_μB": {"Mn1": 4.04, "Mn2": 4.1, "Pt1": 0.27, "Pt2": 0.04, "Pt3": 0.18, "Pt4": 0.22, "Pt5": 0.11}, "spin_polarisation_at_fermi_level_percent": 14, "with_spin_orbit": {"sizes_of_spin_moments_μB": {"Mn": 4.07, "Pt": {"from": 0.04, "to": 0.23}}, "net_spin_moment_μB_per_formula_unit": 13.84}, "without_it_on_the_same_k_points": {"sizes_of_spin_moments_μB": {"Mn": 4.09, "Pt": {"from": 0.04, "to": 0.25}}, "net_spin_moment_μB_per_formula_unit": 14.01}, "list_of_orders": [{"order": "parallel spins", "energy_meV_per_magnetic_atom": 0}, {"order": "spins opposed in none of the Mn1–Mn2 pairs at 3.90 Å, none of the Mn1–Mn1 pairs at 3.91 Å and all of the Mn2–Mn2 pairs at 7.79 Å", "energy_meV_per_magnetic_atom": 5.8}, {"order": "spins opposed in all of the Mn1–Mn2 pairs at 3.90 Å, half of the Mn1–Mn1 pairs at 3.91 Å and all of the Mn2–Mn2 pairs at 7.79 Å", "energy_meV_per_magnetic_atom": 35}]}, "structure": {"cell": {"a": 3.906, "c": 15.581}, "sites": [["Mn", "1a", 0, 0, 0], ["Mn", "2g", 0, 0, 0.2502], ["Pt", "1c", 0.5, 0.5, 0], ["Pt", "1d", 0.5, 0.5, 0.5], ["Pt", "2h", 0.5, 0.5, 0.2522], ["Pt", "4i", 0, 0.5, 0.1256], ["Pt", "4i", 0, 0.5, 0.3784], ["Si", "1b", 0, 0, 0.5]], "relaxed_in": "r²SCAN", "starting_structure": "a guess, made by putting other elements into a known structure and scaling its cell"}, "ground_state": {"method": "r²SCAN", "program": "dft", "energy_above_hull_meV_per_atom": 71}, "notes_on_the_results": {"notes": ["By their coarse meshes of k-points, the list's energies can be several meV off.", "The magnetic order is undecided, since the lowest states are too close to rank with confidence. One of them has opposed spins and no net moment, and the values are for another.", "This is the lowest state found from 14 collinear starts. The list's distances and energies, per Mn, are from rougher runs with fewer k-points, on the structure relaxed from parallel spins. With the full k-points, and relaxed only where that promised a gain, the best other state lies 1.9 meV per Mn higher. The list leaves out further states, from +38 up."]}}